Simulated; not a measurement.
{"formula": "Ti3MnPd12", "space_group": "P4/mmm", "property": "magnetic ground state among collinear orders", "method": {"name": "r²SCAN", "program": "dft", "known_error": "On metals of V to Ni other than oxides and halides in our tests, it told rightly whether a magnet has a net moment or is an antiferromagnet in 82 of 96, made strong magnets' net moments 14% too large on average, and gave moments to 13 of 22 that have no magnetic order. Its competing phases and elements may have used any of our builds. Put on one zero, their energies agreed within 0.13 meV per atom in nine of ten, but about one magnetic run in fifty ended in another state."}, "notes": ["The moments are spins alone, and a site's is that within a sphere whose radius is about 0.4 of its atom's shortest bond.", "A label such as Ti1 counts that element's sites, in the structure's order.", "The polarisation is averaged over about 0.1 eV.", "Moments that are too large can reverse the polarisation's sign, as they do in iron.", "In our tests r²SCAN made most magnetic metals' net moments too large, a few by over half. A weak moment can be several times too large, and even a large one may not be real."], "caution": "Some of these results are doubtful; see the notes after them.", "structure": {"cell": {"a": 3.896, "c": 15.601}, "sites": [["Ti", "1a", 0, 0, 0], ["Ti", "2g", 0, 0, 0.2541], ["Mn", "1b", 0, 0, 0.5], ["Pd", "1c", 0.5, 0.5, 0], ["Pd", "1d", 0.5, 0.5, 0.5], ["Pd", "2h", 0.5, 0.5, 0.2475], ["Pd", "4i", 0, 0.5, 0.1236], ["Pd", "4i", 0, 0.5, 0.3712]], "relaxed_in": "r²SCAN", "starting_structure": "a guess, made by putting other elements into a known structure and scaling its cell"}, "values": {"magnetic_order": "ferromagnetic", "kind_of_order_is_decided_in_this_method": false, "net_moment_μB_per_formula_unit": 4.49, "magnetisation_T": 0.22, "site_moments_μB": {"Ti1": -0.04, "Mn": 4.24, "Pd2": 0.09, "Pd5": 0.06}, "spin_polarisation_at_fermi_level_percent": 2, "list_of_orders": [{"order": "parallel spins", "energy_meV_per_magnetic_atom": 0}, {"order": "spins opposed in none of the Mn–Mn pairs at 3.90 Å and all at 15.60 Å", "energy_meV_per_magnetic_atom": 2.7}, {"order": "spins opposed in 1/4 of the Mn–Mn pairs at 3.90 Å and none at 15.60 Å", "energy_meV_per_magnetic_atom": 39}, {"order": "spins opposed in half of the Mn–Mn pairs at 3.90 Å and all at 15.60 Å", "energy_meV_per_magnetic_atom": 49}, {"order": "spins opposed in all of the Mn–Mn pairs at 3.90 Å and none at 15.60 Å", "energy_meV_per_magnetic_atom": 72}]}, "ground_state": {"method": "r²SCAN", "program": "dft", "energy_above_hull_meV_per_atom": 0}, "notes_on_the_results": {"notes": ["By their coarse meshes of k-points, the list's energies can be several meV off.", "The magnetic order is undecided, since the lowest states are too close to rank with confidence. One of them has opposed spins and no net moment, and the values are for another.", "This is the lowest state found from seven collinear starts. The list's distances and energies, per Mn, are from rougher runs with fewer k-points, on the structure relaxed from parallel spins. With the full k-points, and relaxed only where that promised a gain, the best other state lies 0.7 meV per Mn higher. The list leaves out further states, from +49 up."]}}